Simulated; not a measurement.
{"formula": "Fr6PbF8", "space_group": "R-3", "property": "orbital make-up of the electronic states", "method": {"name": "r²SCAN, with Löwdin's projections of the states", "program": "our DFT code", "known_error": "In our tests on 61 crystals, our DFT code and VASP agreed within 0.05 eV on a centre and 1 point on a share nine times in ten, but another choice of orbitals often changes a share by 10 to 60% of itself, and typically moves a centre by 0.1 eV, or by 0.3 for an early metal's d and 0.7 for a metal's p."}, "notes": ["Our DFT code projects the states on free atoms' orbitals, made orthogonal by Löwdin's method, and our own script averages over energy, so counts and shares are approximate.", "A shell's centre is the mean energy of the middle 80% of its filled states, over all its element's atoms, and its marks are the means around their 10% and 90% points. Its count includes its share of the bonds, so a formally empty shell has one too.", "What a shell has below the lowest energy that is counted, as in the 2s bands of N, O and F, is left out, so its count can be short.", "Energies are from the valence-band top, and states are counted down to −12 eV, or −17 for Pb 6s. A shell may have gaps between its marks, so its centre is a mean and needn't be a level. Weight in a distant band can pull a mark far out, and the centre too.", "The shares of the highest filled and the lowest empty state are means over any states that are degenerate with them. Those within 0.3 eV can differ, since a flatter band nearby can outweigh that state.", "These states are calculated without spin–orbit coupling, which would split Pb 6p.", "The remaining notes are on the crystal's structure and ground state.", "Nearly all the compounds of Fr from which the hull is built are copies of like elements' compounds, so a missing competing phase is likelier than usual.", "Without spin–orbit coupling, the gap in r²SCAN of a halide of Tl or Pb is typically about 10% too narrow."], "caution": "Some of these results are doubtful; see the notes after them.", "values": {"filled_shells": {"Pb 6s": {"electrons_per_atom": 1.9, "centre_eV": -4.71, "lower_mark_eV": -6.6, "upper_mark_eV": 0.0}, "Pb 6p": {"electrons_per_atom": 0.8, "centre_eV": -2.99, "lower_mark_eV": -5.6, "upper_mark_eV": -2.5}, "F 2p": {"electrons_per_atom": 5.8, "centre_eV": -1.72, "lower_mark_eV": -3.1, "upper_mark_eV": -1.0}}, "shares_within_0.3_eV_of_the_valence_band_top_percent": {"F 2p": 69, "Pb 6s": 27, "the rest": 5}, "shares_within_0.3_eV_of_the_conduction_band_bottom_percent": {"Pb 6p": 7, "F 2p": 4, "Pb 6s": 4, "the rest": 86}, "shares_of_the_highest_filled_state_percent": {"F 2p": 68, "Pb 6s": 27, "the rest": 5}, "shares_of_the_lowest_empty_state_percent": {"Pb 6s": 6, "F 2p": 2, "the rest": 92}}, "structure": {"cell": {"a": 8.722, "c": 18.442}, "sites": [["Fr", "18f", 0.0218, 0.4101, 0.9124], ["Pb", "3a", 0, 0, 0], ["F", "6c", 0, 0, 0.3378], ["F", "18f", 0.0109, 0.239, 0.0762]], "relaxed_in": "r²SCAN", "starting_structure": "a guess, made by putting other elements into another crystal's structure, with its cell estimated from like compounds, by learned potentials and a fit to DFT's volumes"}, "ground_state": {"method": "r²SCAN", "program": "our DFT code", "energy_above_hull_meV_per_atom": 39, "magnetic_order": "none"}, "notes_on_the_results": {"notes": ["The rest of the states lies in shells that aren't named, such as most elements' outer s, or in no orbital, as between the atoms. At the conduction-band bottom it is so large that the named shells are a poor description. Most metals' empty p shells aren't projected on, so their neighbours' counts and shares take in part of that weight."]}, "run_times": {"this_property": ["Our DFT code, r²SCAN single point with density of states (15 atoms, 4×4×4 k-mesh, 8×8×8 k-mesh for the density of states): 50 s on 16 vCPUs (Intel Xeon)."]}}